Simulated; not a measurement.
{"formula": "Cs2BeBr4", "space_group": "Pnma", "property": "effective masses", "method": {"name": "r²SCAN+rVV10 without spin–orbit coupling or phonons, as the bare bands' conductivity masses, averaged over each edge's carriers at 300 K", "program": "The DFT code and BoltzTraP2 26.3.1", "known_error": "We have no test on bands as narrow as its holes', whose masses depend strongly on the functional, and whose real carriers often hop as small polarons, while in our tests the electrons' masses of 12 semiconductors were 8% off HSE06's."}, "notes": ["A carrier's mass is the harmonic mean over directions.", "The distance to the next band is the least at one k-point, among the states within 0.1 eV of the edge.", "Coordinates of k are in the reciprocal axes of the conventional cell.", "The remaining notes are on the crystal's structure and ground state.", "The gap of a halide in r²SCAN+rVV10 is typically 25 to 35% too narrow, by our tests."], "values": {"electron_mass_mₑ": 0.36, "electron_masses_by_direction_mₑ": {"along a": 0.35, "along b": 0.36, "along c": 0.36}, "electron_density_of_states_mass_mₑ": 0.35, "effective_density_of_conduction_states_at_300_K_per_cm3": 5.2e+18, "conduction_bottom_at": "Γ", "distance_to_the_next_conduction_band_eV": 0.7, "hole_mass_mₑ": 3.8, "hole_masses_by_direction_mₑ": {"along b": 2.9, "along c": 3.5, "along a": 6.5}, "hole_density_of_states_mass_mₑ": 8.1, "effective_density_of_valence_states_at_300_K_per_cm3": 5.7e+20, "valence_top_at": "near k = (0.28, 0, 0)", "distance_to_the_next_valence_band_eV": 0.0}, "structure": {"cell": {"a": 10.041, "b": 7.443, "c": 12.92}, "sites": [["Cs", "4c", 0.0285, 0.25, 0.1691], ["Cs", "4c", 0.3502, 0.25, 0.895], ["Be", "4c", 0.2529, 0.25, 0.5815], ["Br", "4c", 0.1939, 0.25, 0.4183], ["Br", "4c", 0.4706, 0.25, 0.6048], ["Br", "8d", 0.1695, 0.0095, 0.6535]], "relaxed_in": "r²SCAN+rVV10", "starting_structure": "a guess, made by putting other elements into another crystal's structure, and relaxing or resizing it with learned potentials"}, "ground_state": {"method": "r²SCAN+rVV10", "program": "dft", "energy_above_hull_meV_per_atom": 0, "magnetic_order": "none"}, "notes_on_the_results": {"notes": ["The valence band comes within 0.02 eV of its top at Γ too."]}, "run_times": {"this_property": ["r²SCAN+rVV10 single point with band energies, 6 runs (28 atoms, 12 k-points): from 22 s (bands at 18 k-points) to 2.6 min (bands at 320 k-points) on 16 vCPUs, summing to 8.3 min.", "r²SCAN+rVV10 single point with band energies (28 atoms, 12 k-points, bands at 1 k-point): 34 s on 4 vCPUs (Intel Xeon).", "BoltzTraP2, band interpolation and Boltzmann transport (28 atoms, 18 bands, 411 irreducible k-points): 12 s on 4 vCPUs (AMD EPYC).", "Together these used 2.3 vCPU-hours."]}}